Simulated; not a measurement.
{"property": "energy of slip along a plane", "host": "AlN", "host_structure": "wurtzite", "slip": "slip by 1/3[-1 2 -1 0] on (1 0 -1 0)", "condition": "−2% of biaxial strain", "series": ["The slip by 1/3[-1 2 -1 0] on (1 0 -1 0) in wurtzite AlN, by biaxial strain"], "definition": "It's the generalised stacking-fault energy: the excess over the perfect crystal, for each unit of area, as the crystal above a plane slips on that below. Its highest value is the unstable fault energy, and isn't a dislocation's Peierls barrier. On the straight path the atoms and the cell relax only along the normal. Its second half mirrors its first. No atom relaxes along the vector, and the plane keeps its smallest cell, so a lower route may exist. Where the plane has unlike gaps between its layers of atoms, the curve is for one of them, which the structure shows. The strain lies in the fault's plane, and the crystal is free along the normal.", "method": "r²SCAN, with plane waves and PAW, in a leaning periodic cell of 32 atoms with no vacuum, and one slip plane in its 22 Å. The learned potential PET-MAD mapped 121 shifts, up to 1.1 Å to either side of the straight path, in the unstrained neutral crystal. It found no route over 4% lower, and r²SCAN's top fell by under 2% when it was shaken and freed sideways. The plane waves faded out smoothly about a cutoff of 510 eV, with Gaussian smearing of 0.05 eV, and energies are taken to zero width. It was relaxed on 9×6×1 (generalised) k-points, and its energy is on 15×10×1 (generalised). The DFT code's search for lower electronic states ran on each final structure, and included magnetic ones. HSE06, PBEsol and LDA repeated the highest points as single points on r²SCAN's structures, at 480, 480 and 480 eV. The structures were scaled by 1.002 for PBEsol and 0.994 for LDA, which brings the pure host to that functional's own volume. HSE06 took the coarser mesh, and its energies add r²SCAN's change from that to the finer one. There is no spin–orbit coupling, and no vibration or temperature. Neighbours are listed out to 2.30 Å, or to 1.22 times the nearest one's distance if that is more.", "known_errors": "The energy of slip hasn't been checked against measurements. Cells half as long again moved six curves' tops by 0.3% on average. A search on a wider grid, with about four times the points, found no lower unbroken path for any of 20 curves drawn at random. The effect of strain or of carriers hasn't been checked against measurements.", "geometry_r2SCAN": {"vector_in_the_printed_cells_ang": [-3.045, 0.0, 0.0], "its_length_ang": 3.045, "gap_between_the_atomic_planes_ang": 1.784}, "straight_path": {"highest_energy_mJ_per_m2": {"r2SCAN": 2466, "HSE06": 2446, "PBEsol": 2161, "LDA": 2247}, "agreement": "The methods agree on the sign. They span 305, or 13% of their mean size.", "its_share_of_the_vector": 0.5, "steepest_slope_r2SCAN_GPa": 25.82, "curve_r2SCAN": {"share_of_the_vector": [0.083, 0.167, 0.25, 0.333, 0.417, 0.5], "energy_mJ_per_m2": [140, 541, 1132, 1774, 2277, 2466], "restoring_stress_GPa": [10.92, 20.21, 25.46, 23.9, 14.48, 0.0], "expansion_along_the_normal_ang": [0.01, 0.03, 0.06, 0.09, 0.12, 0.13], "gap_on_the_mesh_eV": [5.29, 5.2, 5.04, 4.88, 4.76, 4.71], "shortest_distance_across_the_plane_ang": ["N–Al 1.89", "Al–N 1.93", "N–Al 1.99", "Al–N 2.09", "N–Al 2.23", "N–Al 2.38"]}, "at_the_highest_point_r2SCAN": {"on_the_coarser_mesh_mJ_per_m2": 2466, "nearest_inequivalent_atoms": [{"element": "Al", "height_ang": -3.69, "neighbours_ang": "3 N at 1.871, 1 N at 1.879", "bader_charge_e": 2.5}, {"element": "N", "height_ang": -3.67, "neighbours_ang": "3 Al at 1.874, 1 Al at 1.879", "bader_charge_e": -2.51}, {"element": "N", "height_ang": -1.91, "neighbours_ang": "1 Al at 1.869, 1 Al at 1.879, 2 Al at 1.913", "bader_charge_e": -2.49}, {"element": "Al", "height_ang": -1.88, "neighbours_ang": "2 N at 1.877, 2 N at 1.926", "bader_charge_e": 2.5}, {"element": "Al", "height_ang": -0.9, "neighbours_ang": "1 N at 1.880, 2 N at 1.913", "bader_charge_e": 2.49}, {"element": "N", "height_ang": -0.85, "neighbours_ang": "1 Al at 1.880, 2 Al at 1.926", "bader_charge_e": -2.49}], "cell_ang": [[3.045, 0.0, 0.0], [0.0, 4.879, 0.0], [-1.522, 0.0, 21.925]], "atoms_ang": ["N 0.000 3.020 0.825", "Al 0.000 0.020 0.838", "Al 1.522 2.459 1.755", "N 1.522 0.580 1.768", "N 1.522 3.020 3.549", "Al 1.522 0.020 3.563", "Al 0.000 2.459 4.479", "N 0.000 0.580 4.494", "N 0.000 3.020 6.270", "Al 0.000 0.020 6.289", "Al 1.522 2.459 7.204", "N 1.522 0.580 7.225", "N 1.522 3.020 8.987", "Al 1.522 0.020 9.013", "Al 0.000 2.459 10.001", "N 0.000 0.580 10.051", "N 1.522 3.020 11.743", "Al 1.522 0.020 11.793", "Al 0.000 2.459 12.780", "N 0.000 0.580 12.807", "N 0.000 3.020 14.569", "Al 0.000 0.020 14.590", "Al 1.522 2.459 15.505", "N 1.522 0.580 15.524", "N 1.522 3.020 17.299", "Al 1.522 0.020 17.315", "Al 0.000 2.459 18.231", "N 0.000 0.580 18.245", "N 0.000 3.020 20.026", "Al 0.000 0.020 20.038", "Al 1.522 2.459 20.956", "N 1.522 0.580 20.969"]}}, "perfect_crystal_r2SCAN": {"space_group": "P6_3mc (186)", "unstrained_cell_to_which_the_indices_refer": {"a_ang": 3.107, "b_ang": 3.107, "c_ang": 4.979, "alpha": 90.0, "beta": 90.0, "gamma": 120.0}, "bulk_modulus_at_fixed_shape_and_sites_GPa": 211, "unstrained_gap_eV": 4.91, "stress_xx_yy_zz_GPa_tension_positive": [-9.2, -8.6, 0.0], "atoms": [{"element": "N", "neighbours_ang": "2 Al at 1.870, 2 Al at 1.879", "bader_charge_e": -2.51}, {"element": "Al", "neighbours_ang": "2 N at 1.870, 2 N at 1.879", "bader_charge_e": 2.51}]}, "run_times": ["r²SCAN relaxation of the perfect crystal, in the DFT code (4 atoms): 10 s on 8 vCPUs (AMD EPYC).", "a search of paths of slip on the learned potential PET-MAD (20 atoms): 26 s on 16 vCPUs (AMD EPYC).", "r²SCAN single points of the perfect crystal, in the DFT code (32 atoms): 62 s on 8 vCPUs (AMD EPYC).", "r²SCAN relaxations and single points along a slip, in the DFT code, 7 runs (32 atoms): 51 to 146 s each on 16 vCPUs (AMD EPYC, Intel Xeon 6975P-C).", "HSE06 single points on r²SCAN's structures, in the DFT code (32 atoms): 167 s on 16 vCPUs (AMD EPYC).", "PBEsol search for the perfect crystal's volume, in the DFT code (4 atoms): 4 s on 8 vCPUs (AMD EPYC).", "PBEsol single points on r²SCAN's structures, in the DFT code (32 atoms): 64 s on 16 vCPUs (AMD EPYC).", "LDA search for the perfect crystal's volume, in the DFT code (4 atoms): 4 s on 8 vCPUs (AMD EPYC).", "LDA single points on r²SCAN's structures, in the DFT code (32 atoms): 70 s on 16 vCPUs (Intel Xeon Platinum 8375C)."]}